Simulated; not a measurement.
{"material": "P6₃/mmc Ti₂AlC(0001) on I-42m Cu₂ZnSiTe₄(103)", "family": "metals on semiconductors and insulators", "design": {"substrate": "Cu2ZnSiTe4", "film": "Ti2AlC", "fit": 1}, "method": "One abrupt interface between two stoichiometric slabs in vacuum, at 0 K, with the film strained to the substrate. Indices are on the axes of each space group's standard setting. Each crystal was relaxed beforehand in r²SCAN+rVV10 in VASP. The learned potential PET-MAD ranked its faces and endings, and with D3 chose the arrangement, and but for magnetic metals and some other magnets set the film's thinning and inner displacements and each slab's far face, which DFT holds as they are. r²SCAN+rVV10 in our DFT code (PAW, 480 eV, dipole correction) relaxed up to 6 Å on each side of the interface, and the same atoms of each slab alone, for up to three pairs of endings. The values are those of the pair with the highest work of separation less the cost of its two cuts, which is the potential's less what the bare slabs gain in DFT. Band edges are those of the unstrained bulk crystals in HSE06, plus any spin–orbit shift from r²SCAN in VASP, lined up by the atoms' potentials in each slab's middle, and followed to the interface along any field there.", "check_against_measurements": {"summary": "The barriers were compared with published measurements on 249 pairs, whatever face was measured and with a pair's two barriers related by its measured gap, and were 0.45 eV off for electrons and 0.53 for holes (root mean square), with the largest misses on wide gaps. Their differences between two substrates under one metal beat predicting none, though for electrons only narrowly without the gaps of over 5 eV, but those between two metals on one substrate didn't: they were 0.44 eV off against 0.38, though 70% of those measured at 0.2 eV or more had the right sign. The works were compared with those of 62 pairs, mostly from liquid drops on ceramics or glass and then raised by 28% (the median by which the solid metals' calculated surface energies exceed their liquids' measured surface tensions), and were 0.76 J/m² too high on average, most of all on nitrides, SiC and diamond, and their differences were worse than predicting none (1.04 against 0.54 J/m²). The dipole is unchecked. Where two metals' barriers were calculated to differ by 0.65 eV or more, the measured difference was typically a third of that, so a ranking of metals is the calculation's, and may not hold in real contacts. The 25 electron barriers that were calculated at 0.6 eV or less, with 1.5 eV or more for holes, were 0.5 eV too low on average. About a fifth of the library was added after this comparison: most of its magnets, ordered alloys and semimetals, every crystal of over 24 atoms, and those with Pr, Nd or a noble gas. Eleven electron barriers with those metals, seven of them Cr's, were then 0.77 eV off, or 0.43 without Cr on BN, which was 2.2 eV too low. Three more were stopped unfinished.", "properties": {"electron barrier": {"bar": "missed, with an error in a change of substrate of 0.63 eV, against a bar of 0.40 and 1.31 for predicting no change", "least_change_taken_as_resolved": "0.65 eV"}, "hole barrier": {"bar": "missed, with an error in a change of substrate of 0.80 eV, against a bar of 0.40 and 1.71 for predicting no change", "least_change_taken_as_resolved": "0.8 eV"}}, "failed": {"a barrier's change between two metals on one substrate": "an error of 0.44 eV, against a bar of 0.40 and 0.38 for predicting no change", "work of separation": "an error in a change of 1.04 J/m², against a bar of 0.45 and 0.54 for predicting no change"}}, "known_limit": "Against measurements of liquid metals on crystals with a gap, this method's works of separation did worse than predicting no change. They are those of ideal, clean faces, and can be many times the measured ones, above all on diamond, SiC and nitrides. Our DFT code often warns that a k-mesh, which is shifted off Γ, lacks the crystal's symmetry. For 107 bulk crystals with that warning, the HSE06 gaps were within 0.1 eV of VASP's. Its effect on the slabs is untested.", "warnings": ["Nothing tests how far the two crystals would react in time, or whether this interface could be grown. Other faces, endings or oxygen contents can give very different values."], "caution": "Some of these results are doubtful; see the notes after them.", "substrate": {"formula": "Cu2ZnSiTe4", "space_group": "I-42m", "lattice_lengths_A": [5.952, 5.952, 11.845], "face": "(103)", "cells_in_the_ending": 1, "outer_planes_before_relaxing": "Cu, Te at 0.4 Å, Zn at 0.8 Å, Te at 1.3 Å", "on_the_relaxed_bare_face": "each element's outermost atom lies at a depth of 0.0 Å for Te, 1.0 Å for Zn, 1.7 Å for Cu and 2.0 Å for Si", "hse06_gap_eV": 0.88, "r2scan_rvv10_gap_without_spin_orbit_coupling_eV": 0.5, "spin_orbit_coupling_included": true, "bare_ionisation_energy_eV": 5.46, "bare_electron_affinity_eV": 4.58}, "film": {"formula": "Ti2AlC", "space_group": "P6_3/mmc", "lattice_lengths_A": [3.052, 3.052, 13.682], "face": "(0001)", "cells_in_the_ending": 1, "outer_planes_before_relaxing": "Ti, C at 1.1 Å, Ti at 2.3 Å", "on_the_relaxed_bare_face": "each element's outermost atom lies at a depth of 0.0 Å for Ti, 1.1 Å for C and 4.6 Å for Al", "note": "The lattice lengths are the unstrained crystal's, and the bare levels the strained film's.", "bare_work_function_eV": 4.81}, "fit": "8 cells of Ti₂AlC(0001) on 1 of Cu₂ZnSiTe₄(103), with [11-20] along [010], in 63.8 Å² and 120 atoms; the film is strained by +1.3% and −2.5% in the plane and +0.4% along its normal", "values": {"electron_barrier_eV": 0.27, "hole_barrier_eV": 0.6, "work_of_separation_J_per_m2": 2.88, "shortest_distance_across_A": 2.6, "interface_dipole_eV": -0.04}, "standard_errors": {"work_of_separation_J_per_m2": 0.02, "electron_barrier_eV": 0.2, "hole_barrier_eV": 0.2, "interface_dipole_eV": 0.04, "shortest_distance_across_A": 0.02}, "definitions": {"electron_barrier_eV": "The substrate's conduction edge less the Fermi level.", "hole_barrier_eV": "The Fermi level less the substrate's valence edge.", "work_of_separation_J_per_m2": "The energy to part the interface into two relaxed slabs, with the film still strained.", "shortest_distance_across_A": "The shortest distance between an atom of the substrate and one of the film.", "interface_dipole_eV": "How far joining raises the film's levels against the substrate's, from where a common vacuum level puts them.", "standard_errors": "Rough allowances for tied endings, a field in a slab, charge in r²SCAN's bands or a semimetal's gap on the k-mesh. They aren't statistical, and leave out the method's own error."}, "search": ["the learned potential PET-MAD, with D3's dispersion, relaxed 64 placings of 4 pairs of endings, and has a work of separation of 3.12 J/m² for this one", "Cu₂ZnSiTe₄ ends, before relaxing and in one cell of its face, in Cu, Te at 0.4 Å, Zn at 0.8 Å, Te at 1.3 Å", "Ti₂AlC ends, before relaxing and in one cell of its face, in Ti, C at 1.1 Å, Ti at 2.3 Å"], "other_endings": ["in the same DFT with Cu₂ZnSiTe₄ ending in Te, Si at 0.5 Å, Te at 1.0 Å, Cu at 1.3 Å, which ranks 0.05 J/m² behind: electron barrier 0.67 eV, hole barrier 0.21 eV, dipole +0.05 eV and work of separation 2.85 J/m², with a bare ionisation energy of 4.97 eV for Cu₂ZnSiTe₄ and Ti–Si nearest across (its joined cell's furthest atom, of Si, moved 2.53 Å; less sure, for charge in r²SCAN's own bands, a rearranged joined cell and the start of a reaction or of mixing)", "another pair of endings ties with the first, in this ranking or in the potential's alone, so its values could have come first"], "bonding": "shortest distance across 2.60 Å (Ti–Cu, the film's atom first); contacts within 1.17 times their covalent radii and 0.7 Å of both atoms' shortest: Ti–Cu 9.4 per nm² at 2.60–3.06 Å, Ti–Te 14.1 per nm² at 2.62–3.06 Å, Ti–Zn 4.7 per nm² at 2.73–2.78 Å", "structure": {"cell_A": [[5.952, 0.0, 0.0], [-2.976, 10.714, 0.0], [0.0, 0.0, 48.0]], "symbols": "Te Si Te Cu Te Zn Te Cu Te Si Te Cu Te Zn Te Cu Te Si Te Cu Te Zn Te Cu Te Si Te Cu Te Zn Te Cu Te Si Te Cu Te Zn Te Cu Te Si Te Cu Te Zn Te Cu Te Si Te Cu Te Zn Te Cu Al Ti C Ti Al Ti C Ti Al Ti C Ti Al Ti C Ti Al Ti C Ti Al Ti C Ti Al Ti C Ti Al Ti C Ti Al Ti C Ti Al Ti C Ti Al Ti C Ti Al Ti C Ti Al Ti C Ti Al Ti C Ti Al Ti C Ti Al Ti C Ti", "substrate_atoms": 56, "positions_from_the_learned_potential_A": [[1.5, 1.94, 6.52], [0.51, 0.01, 7.58], [-1.52, 8.52, 7.1], [3.38, 6.65, 8.38], [-1.24, 4.54, 8.05], [3.07, 2.55, 8.55], [4.45, 0.25, 9.02], [-0.19, 8.97, 9.26], [1.37, 6.98, 9.79], [0.0, 4.86, 10.21], [1.47, 2.84, 10.69], [-0.0, 0.78, 11.02], [-1.47, 9.48, 11.44], [2.98, 7.34, 11.87], [-1.44, 5.21, 12.3], [2.98, 3.23, 12.69], [4.42, 1.16, 13.03], [-0.0, 9.82, 13.51], [1.44, 7.77, 14.0], [-0.0, 5.71, 14.33], [1.54, 3.72, 14.73], [-0.0, 1.59, 15.16], [-1.44, 10.17, 15.59], [2.98, 8.19, 15.98], [-1.54, 6.12, 16.32], [2.98, 4.07, 16.8], [4.42, 2.02, 17.29], [-0.0, 10.67, 17.63], [1.54, 8.68, 18.02], [-0.0, 6.55, 18.45], [1.54, 4.42, 18.88], [-0.0, 2.43, 19.27], [1.44, 0.36, 19.61], [2.98, 9.03, 20.09], [-1.54, 6.98, 20.58], [2.98, 4.91, 20.92], [4.51, 2.92, 21.31], [2.98, 0.79, 21.74], [1.54, 9.38, 22.17], [-0.0, 7.39, 22.56], [1.44, 5.32, 22.9], [-0.0, 3.27, 23.38], [1.43, 1.23, 23.83], [2.93, 9.91, 24.23], [-1.51, 7.89, 24.52], [3.04, 5.74, 25.01], [4.58, 3.66, 25.5], [2.95, 1.69, 25.81], [1.3, 10.23, 26.15], [-0.03, 8.05, 26.65], [2.77, 5.8, 27.86], [-0.6, 3.86, 27.99], [1.35, 1.96, 27.89], [4.29, 1.5, 28.03], [-1.89, 9.11, 28.01], [0.17, 6.23, 28.0], [2.81, 0.71, 41.48], [-1.66, 10.51, 39.24], [-0.17, 9.61, 38.08], [2.8, 0.68, 36.93], [-1.66, 10.49, 34.67], [2.81, 0.68, 32.45], [-0.18, 9.63, 31.25], [-1.65, 10.6, 30.16], [4.3, 3.39, 41.48], [2.8, 2.48, 39.24], [4.29, 1.58, 38.08], [4.29, 3.36, 36.93], [2.8, 2.46, 34.67], [4.29, 3.37, 32.43], [4.3, 1.56, 31.32], [2.84, 2.46, 30.16], [-0.17, 0.71, 41.48], [1.32, 10.51, 39.24], [2.8, 9.61, 38.08], [-0.17, 0.68, 36.93], [1.31, 10.49, 34.67], [-0.17, 0.67, 32.44], [2.82, 9.62, 31.25], [1.32, 10.52, 30.16], [1.32, 3.39, 41.48], [-0.17, 2.48, 39.24], [1.32, 1.58, 38.08], [1.32, 3.36, 36.93], [-0.17, 2.46, 34.67], [1.32, 3.38, 32.43], [1.33, 1.61, 31.34], [-0.18, 2.47, 30.16], [2.81, 6.07, 41.48], [1.32, 5.15, 39.24], [2.8, 4.26, 38.08], [2.8, 6.04, 36.93], [1.31, 5.14, 34.67], [2.8, 6.04, 32.38], [2.81, 4.26, 31.23], [1.28, 5.13, 30.09], [-0.17, 6.07, 41.48], [4.29, 5.15, 39.24], [-0.17, 4.26, 38.08], [-0.17, 6.04, 36.93], [4.29, 5.14, 34.67], [-0.18, 6.05, 32.39], [-0.18, 4.25, 31.28], [4.31, 5.15, 30.07], [1.32, 8.75, 41.48], [-0.17, 7.83, 39.24], [1.32, 6.94, 38.08], [1.32, 8.72, 36.93], [-0.17, 7.81, 34.67], [1.32, 8.7, 32.39], [1.3, 6.92, 31.22], [-0.2, 7.86, 30.08], [-1.66, 8.75, 41.48], [2.8, 7.83, 39.24], [-1.66, 6.94, 38.08], [-1.66, 8.72, 36.93], [2.8, 7.81, 34.67], [-1.67, 8.71, 32.4], [-1.67, 6.94, 31.2], [2.79, 7.81, 30.06]], "relaxed_positions_A": [[1.5, 1.94, 6.52], [0.51, 0.01, 7.58], [-1.52, 8.52, 7.1], [3.38, 6.65, 8.38], [-1.24, 4.54, 8.05], [3.07, 2.55, 8.55], [4.45, 0.25, 9.02], [-0.19, 8.97, 9.26], [1.37, 6.98, 9.79], [0.0, 4.86, 10.21], [1.47, 2.84, 10.69], [-0.0, 0.78, 11.02], [-1.47, 9.48, 11.44], [2.98, 7.34, 11.87], [-1.44, 5.21, 12.3], [2.98, 3.23, 12.69], [4.42, 1.16, 13.03], [0.0, 9.82, 13.51], [1.44, 7.77, 14.0], [0.0, 5.71, 14.33], [1.54, 3.72, 14.73], [0.0, 1.59, 15.16], [-1.44, 10.17, 15.59], [2.98, 8.19, 15.98], [-1.54, 6.12, 16.32], [2.98, 4.07, 16.8], [4.42, 2.02, 17.29], [0.0, 10.67, 17.63], [1.54, 8.68, 18.02], [0.0, 6.55, 18.45], [1.54, 4.42, 18.88], [0.0, 2.43, 19.27], [1.44, 0.36, 19.61], [2.98, 9.03, 20.09], [-1.54, 6.98, 20.58], [2.98, 4.91, 20.92], [4.51, 2.92, 21.31], [2.98, 0.79, 21.74], [1.54, 9.38, 22.17], [0.0, 7.39, 22.56], [1.44, 5.32, 22.9], [0.0, 3.27, 23.38], [1.43, 1.23, 23.84], [2.92, 9.94, 24.23], [-1.52, 7.92, 24.51], [3.08, 5.76, 24.97], [4.59, 3.67, 25.5], [2.96, 1.71, 25.79], [1.28, 10.25, 26.17], [-0.0, 8.04, 26.65], [2.81, 5.75, 27.89], [-0.57, 3.93, 28.01], [1.4, 1.94, 27.93], [4.33, 1.61, 28.03], [-1.92, 9.09, 28.03], [0.28, 6.24, 28.0], [2.82, 0.68, 41.52], [-1.65, 10.48, 39.28], [-0.16, 9.58, 38.11], [2.82, 0.65, 36.96], [-1.65, 10.46, 34.7], [2.82, 0.66, 32.46], [-0.16, 9.61, 31.25], [-1.65, 10.58, 30.17], [4.31, 3.36, 41.52], [2.82, 2.44, 39.28], [4.3, 1.55, 38.11], [4.3, 3.33, 36.96], [2.82, 2.42, 34.7], [4.3, 3.36, 32.45], [4.31, 1.54, 31.34], [2.85, 2.44, 30.18], [-0.16, 0.68, 41.52], [1.33, 10.48, 39.28], [2.82, 9.58, 38.11], [-0.16, 0.65, 36.96], [1.33, 10.46, 34.7], [-0.16, 0.66, 32.46], [2.81, 9.61, 31.25], [1.33, 10.52, 30.15], [1.33, 3.36, 41.52], [-0.16, 2.44, 39.28], [1.33, 1.55, 38.11], [1.33, 3.33, 36.96], [-0.16, 2.42, 34.7], [1.34, 3.37, 32.45], [1.34, 1.6, 31.34], [-0.17, 2.45, 30.19], [2.82, 6.03, 41.52], [1.33, 5.12, 39.28], [2.82, 4.22, 38.11], [2.82, 6.01, 36.96], [1.33, 5.1, 34.7], [2.81, 6.03, 32.41], [2.82, 4.25, 31.25], [1.29, 5.14, 30.13], [-0.16, 6.03, 41.52], [4.3, 5.12, 39.28], [-0.16, 4.22, 38.11], [-0.16, 6.01, 36.96], [4.3, 5.1, 34.7], [-0.17, 6.04, 32.42], [-0.16, 4.24, 31.31], [4.34, 5.13, 30.11], [1.33, 8.71, 41.52], [-0.16, 7.8, 39.28], [1.33, 6.9, 38.11], [1.33, 8.68, 36.96], [-0.16, 7.78, 34.7], [1.33, 8.69, 32.41], [1.31, 6.91, 31.26], [-0.17, 7.82, 30.1], [-1.64, 8.71, 41.52], [2.82, 7.8, 39.28], [-1.65, 6.9, 38.11], [-1.65, 8.68, 36.96], [2.82, 7.78, 34.7], [-1.66, 8.7, 32.41], [-1.66, 6.94, 31.22], [2.79, 7.79, 30.1]], "largest_force_eV_per_A": 0.028}, "notes_on_the_results": {"warnings": ["The joined cell has rearranged, moving an atom of Cu in Cu₂ZnSiTe₄ by 3.5 Å, and another search could end elsewhere.", "The crystals have begun to react or mix, and the values include that. These atoms have lost at least half of their shortest bonds to their own crystal, and are bonded to the other: 1 Te of Cu₂ZnSiTe₄ (from Cu to Ti) and 1 Cu of Cu₂ZnSiTe₄ (from Te to Ti).", "Alone, the slab of Cu₂ZnSiTe₄ has rearranged, moving an atom of Cu by 4.0 Å. Its bare levels are that slab's, and the work is measured against it."]}, "run_times": ["structure search with the learned potential PET-MAD and D3 (120 atoms): 389 s on 16 vCPUs (AMD EPYC).", "r²SCAN+rVV10 potentials and edges of a bulk crystal in our DFT code (8 atoms): 8 s on 16 vCPUs (AMD EPYC).", "HSE06 band edges of a bulk crystal in our DFT code (8 atoms): 17 s on 16 vCPUs (AMD EPYC).", "r²SCAN+rVV10 relaxation of a slab in our DFT code, 5 runs (56 to 120 atoms): 103 to 717 s each on 16 vCPUs (AMD EPYC, Intel Xeon).", "r²SCAN+rVV10 single point of a slab in our DFT code, 5 runs (56 to 120 atoms): 97 to 679 s each on 16 vCPUs (Intel Xeon)."]}